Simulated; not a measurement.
{"formula": "Sc2ZrIr9", "space_group": "P4/mmm", "property": "plasma frequency and Fermi velocity", "method": {"name": "r²SCAN", "program": "The DFT code and BoltzTraP2 26.3.1", "known_error": "In our tests on 28 metals, its plasma frequencies missed the measured ones by 13% in the median and were mostly too high, most of all in the magnets Fe and FeSn, at 1.7 and 2.6 times the measured."}, "notes": ["BoltzTraP2 interpolated the bands from 702 irreducible k-points. The sums over the Fermi surface are at 300 K, without spin–orbit coupling. The plasma frequency is Drude's, unscreened. All electrons are taken to have one mean free path λ, which isn't calculated. Correlations that make electrons heavier are left out."], "values": {"plasma_frequency_eV": 5.41, "rms_fermi_velocity_1e5_m_per_s": 3.97, "resistivity_times_mean_free_path_1e-16_ohm_m2": 7.51, "lowest_plasma_frequency_eV": 4.93, "highest_plasma_frequency_eV": 5.64, "resistivity_times_mean_free_path_along_best_axis_1e-16_ohm_m2": 6.97, "resistivity_times_mean_free_path_along_worst_axis_1e-16_ohm_m2": 8.92}, "structure": {"cell": {"a": 3.935, "c": 11.768}, "sites": [["Sc", "2g", 0, 0, 0.3347], ["Zr", "1a", 0, 0, 0], ["Ir", "1c", 0.5, 0.5, 0], ["Ir", "2e", 0, 0.5, 0.5], ["Ir", "2h", 0.5, 0.5, 0.3338], ["Ir", "4i", 0, 0.5, 0.1682]], "relaxed_in": "r²SCAN", "starting_structure": "a guess, made by putting other elements into another crystal's structure, and relaxing or resizing it with learned potentials"}, "ground_state": {"method": "r²SCAN", "program": "dft", "energy_above_hull_meV_per_atom": 10, "magnetic_order": "none"}, "notes_on_the_results": {"notes": ["The plasma frequency is 5.64 eV in the ab plane and 4.93 along c, with a root mean square of 5.41. On their own k-mesh, these sums have 1.08 states per eV and atom at the Fermi level.", "The resistivity times λ is 6.97 × 10⁻¹⁶ Ω m² in the ab plane and 8.92 along c, with a harmonic mean of 7.51."]}, "run_times": {"this_property": ["r²SCAN single point with band energies (12 atoms, 256 k-points, bands at 56 k-points): 18 s on 4 vCPUs (AMD EPYC).", "r²SCAN single point with band energies, 6 runs (12 atoms, 256 k-points): from 12 s (bands at 126 k-points) to 26 s (bands at 702 k-points) on 16 vCPUs (AMD EPYC), summing to 2.0 min.", "BoltzTraP2, band interpolation and Boltzmann transport, 4 runs (12 atoms, 15 bands): from 6 s (56 irreducible k-points) to 14 s (702 irreducible k-points) on 4 vCPUs (AMD EPYC), summing to 36 s.", "Together these used 36 vCPU-minutes."]}}